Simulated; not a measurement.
{"property": "binding of a point defect to a dislocation", "host": "W", "host_structure": "bcc", "dislocation": "1/2⟨111⟩ edge dislocation", "burgers_vector": "1/2⟨111⟩, 2.73 Å long", "line": "⟨112⟩", "glide_plane": "{110}", "defect": "In in place of W", "series": ["Substitutes for W, and its vacancy, at the 1/2⟨111⟩ edge dislocation in W, by defect", "In in place of W at the dislocations of W, by dislocation", "Substitutional In at the 1/2⟨111⟩ edge dislocation in bcc elements, by host"], "definition": "The defect's energy in the perfect crystal less that at its best place found at the core, each over the same cell without it, so that a positive value means attraction. The defect is defined by the atoms added and removed, and may take any shape.", "cell": "A periodic cell of 609 atoms, 7.7 Å long along the line, has two straight dislocations of opposite sign. Each lies 24 Å from the nearest other, and the cell was strained to cancel its mean normal stresses across the line, which leaves shear stresses of up to 0.2 GPa. One dislocation takes the defect.", "method": "Plane-wave PAW DFT in our DFT code, at 0 K, with no vibrations or spin–orbit coupling. Every run has a cutoff of 330 eV (the middle of its fade, and below the program's default for many elements), with our DFT code's larger frozen core for W, and Gaussian smearing of 0.25 eV. PBEsol relaxed the structures, at its own lattice. The values in r²SCAN and RPBE are single points on those, scaled to each one's own volume. Each supercell's energy follows our DFT code's search for lower electronic states, magnetic ones included. The reference is a perfect supercell of 216 atoms with the same length along the line. Forces are under 0.02 eV/Å, with the atoms over 11 Å across the line from the defect held, on a 1×1×2 k-mesh that is shifted by a quarter step. Half-shifted meshes of 2×2×8 and 3×3×8 in the two cells, run from the same moments with no new search, change PBEsol's binding by +0.14 eV, which is added to each method's value. They also decide between places within 0.08 eV.", "search": "At the core the learned potential PET-MAD made 48 relaxations, from unlike sites and from random leaps. DFT relaxed 5 structures: the lowest of those and some sites picked for their strain or bonding. The perfect crystal was searched likewise, with 1 in DFT.", "known_errors": "This kind of calculation narrowly missed its check against measurements. r²SCAN gave 9 of 13 bindings within a factor of 1.5 (median error 18%), while H in Al, N in Fe, O in Ta and Ag in Al were 36 to 70% too weak. Differences between like cases had 13 of 16 signs right, but a median error of 53%, where 50% was allowed. That covers only the hosts Al, Fe, Ni, Cu, Ag, Ta and W. In a test with embedded-atom potentials, this cell bound a vacancy 6% more strongly in W and 2% more strongly in Fe than a cell over twice as wide. In 5 DFT repeats, a line at least half as long again changed the binding by 0.015 eV (3%) on average. In 11 random cases, a search twice as wide and from another seed changed none by over 0.03 eV (3%). On nine bindings in Al, Cu, Mo and W, eight of them in smaller cells, r²SCAN in VASP differed by 0.012 eV (2%) on average, and by at most 0.035 eV (9%). On 27 in Al, Nb and Ta it differed by 0.029 eV (4%) on average, and most for Fe, whose moments differed too: by 0.12 eV (14%) in Ta, and by 0.23 eV in Nb, where our DFT code found no binding. In 58 tests of r²SCAN, PBEsol and RPBE on small cells, these settings gave forces within 0.5% of those at 600 eV with the default cores.", "binding_energy_eV": {"PBEsol": 1.5, "r²SCAN": 1.61, "RPBE": 1.55}, "agreement": "All find attraction. They span 0.11 eV, or 7% of their mean size.", "by_place": {"about": "PBEsol's binding at each unlike place that it relaxed, on the relaxations' mesh, plus the finer meshes' change of the best place's binding. So the other rows can be 0.1 eV off.", "columns": ["x from the core's middle (Å)", "y", "the clean site's volume (% over the crystal's)", "nearest atoms", "binding (eV)"], "rows": [[0.3, 1.8, 16.7, "14 W at 2.77–3.43 Å", 1.5], [-1.0, -0.5, -2.9, "12 W at 2.57–3.18 Å", 0.28], [-4.7, -14.0, -0.1, "14 W at 2.79–3.16 Å", -0.02, "between the dislocations"], [-0.2, -2.9, -5.0, "14 W at 2.68–3.13 Å", -0.3]]}, "structures_in_PBEsol": {"about": "Of the main states. Atoms are given in Å from the guest, with z along the line, and at the core y normal to {110}. The crystal's nearest neighbours are 2.73 Å apart. A Löwdin charge depends on its basis, and suits only a comparison of the two places.", "clean_core": {"atoms_unlike_the_crystal's_by_common_neighbour_analysis_in_7.73_ang_of_line": {"other": 12}}, "at_the_core": {"ang_from_the_core's_middle": 1.8, "side": "away from the extra half-plane (stretched)", "clean_site's_Voronoi_volume_percent_over_the_crystal's": 16.7, "nearest_atoms": "14 W at 2.77–3.43 Å", "ang_off_its_site": 0.13, "host_atoms_that_moved_over_0.3_bonds": 0, "Lowdin_charge_e": -0.77, "moment_added_to_the_cell_muB": 0.0, "atoms": ["In 0.00 0.00 0.00", "W 0.39 -2.41 1.32", "W 1.05 2.19 -1.34", "W -0.44 -2.41 -1.30", "W -1.06 2.18 1.35", "W 1.33 -0.06 2.65", "W -1.34 -0.06 -2.64", "W 2.01 2.15 1.29", "W -2.02 2.15 -1.28", "W 3.29 0.06 0.04", "W -3.31 0.05 -0.03", "W 2.07 -2.33 -1.22", "W -2.11 -2.34 1.23", "W 2.29 0.03 -2.53", "W -2.31 0.02 2.54", "W 2.90 -2.26 1.35", "W -2.95 -2.27 -1.34"]}, "in_the_perfect_crystal": {"nearest_atoms": "14 W at 2.79–3.14 Å", "ang_off_its_site": 0.0, "host_atoms_that_moved_over_0.3_bonds": 0, "Lowdin_charge_e": -0.77, "moment_added_to_the_cell_muB": 0.0, "atoms": ["In 0.00 0.00 0.00", "W 0.94 0.00 2.63", "W -0.94 0.00 -2.63", "W -0.93 2.29 1.32", "W 0.93 -2.29 -1.32", "W 2.80 0.00 0.01", "W 0.93 2.29 -1.32", "W -0.93 -2.29 1.32", "W -2.80 0.00 -0.01", "W 1.81 0.00 -2.55", "W -1.81 0.00 2.55", "W 1.81 2.22 1.28", "W -1.81 -2.22 -1.28", "W 1.81 -2.22 1.28", "W -1.81 2.22 -1.29"]}}, "run_times": ["PBEsol relaxation of the host alone in the dipole's cell, with a search for lower electronic states, in our DFT code (609 atoms): 160 s on one H200.", "a search of a defect's sites and shapes, with the learned potential PET-MAD, 2 runs (216 to 609 atoms): 49 to 134 s each on 16 vCPUs (Intel Xeon).", "PBEsol relaxation of the defect in the dipole's cell, with a search for lower electronic states, in our DFT code, 4 runs (609 atoms): 123 to 128 s each on one H100.", "PBEsol relaxation of the defect in the dipole's cell, with a search for lower electronic states, in our DFT code (609 atoms): 140 s on one H200.", "PBEsol single point of the host alone in the dipole's cell, on a finer mesh, in our DFT code (609 atoms): 91 s on one H200.", "PBEsol single point of the defect in the dipole's cell, on a finer mesh, in our DFT code (609 atoms): 88 s on one H100.", "r²SCAN single point of the defect in the dipole's cell, with a search for lower electronic states, in our DFT code (609 atoms): 186 s on one H100.", "r²SCAN single point of the host alone in the dipole's cell, with a search for lower electronic states, in our DFT code (609 atoms): 192 s on one H200.", "RPBE single point of the defect in the dipole's cell, with a search for lower electronic states, in our DFT code (609 atoms): 106 s on one H100.", "RPBE single point of the host alone in the dipole's cell, with a search for lower electronic states, in our DFT code (609 atoms): 109 s on one H200.", "PBEsol relaxation of the host alone in the perfect supercell, with a search for lower electronic states, in our DFT code (216 atoms): 879 s on 8 vCPUs (AMD EPYC).", "PBEsol relaxation of the defect in the perfect supercell, with a search for lower electronic states, in our DFT code (216 atoms): 1,881 s on 8 vCPUs (AMD EPYC).", "PBEsol single point of the host alone in the perfect supercell, on a finer mesh, in our DFT code (216 atoms): 26 s on one H200.", "PBEsol single point of the defect in the perfect supercell, on a finer mesh, in our DFT code (216 atoms): 29 s on one H200.", "r²SCAN single point of the defect in the perfect supercell, with a search for lower electronic states, in our DFT code (216 atoms): 2,350 s on 8 vCPUs (AMD EPYC).", "r²SCAN single point of the host alone in the perfect supercell, with a search for lower electronic states, in our DFT code (216 atoms): 1,447 s on 8 vCPUs (AMD EPYC).", "RPBE single point of the defect in the perfect supercell, with a search for lower electronic states, in our DFT code (216 atoms): 1,566 s on 8 vCPUs (AMD EPYC).", "RPBE single point of the host alone in the perfect supercell, with a search for lower electronic states, in our DFT code (216 atoms): 934 s on 8 vCPUs (AMD EPYC)."]}